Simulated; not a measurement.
{"series": "OH replaced by X (1.1 per nm², or 1/12 for each (1×1) cell of the unreconstructed face), on hydroxylated MgO(111), with 13.1 bridging OH per nm²", "what_changes": "the halogen X", "about": "These values are gathered from the members' own records, and the series may have further members that aren't given here. A pair of members is compared in the methods that have both. The methods disagree on it if two put it in opposite orders, each by more than any stated margin, and it's otherwise too close to tell if one is within that margin. Signs are counted likewise. A percentage is null where the mean size is within the margin. Agreement between methods doesn't show that they're right.", "quantities": [{"quantity": "the mean energy of OH(surface) + HX(g) → X(surface) + H₂O(g), in eV", "methods_and_checks": ["r²SCAN+rVV10, on the lowest structures that a search on learned potentials and DFT's relaxations found. A mean or a change counts from the starting surface. RPBE, rev-vdW-DF2 and HSE06 are single points on the r²SCAN+rVV10 structures and lattice, and of those only rev-vdW-DF2 has dispersion. The cell keeps the untreated lattice, so a modified layer can be strained. Energies have no zero-point, thermal or spin–orbit terms, and none is a barrier. These values haven't been checked against measurements."], "members": [{"member": "F", "note": "The added atoms lie on the surface, and break none of its back bonds.", "r²SCAN+rVV10": -0.93, "RPBE": -1.04, "rev-vdW-DF2": -0.91, "HSE06": -0.97}, {"member": "Cl", "note": "The added atoms lie on the surface, and break none of its back bonds.", "r²SCAN+rVV10": -0.39, "RPBE": -0.29, "rev-vdW-DF2": -0.36, "HSE06": -0.41}, {"member": "Br", "note": "The added atoms lie on the surface, and break none of its back bonds.", "r²SCAN+rVV10": -0.4, "RPBE": -0.3, "rev-vdW-DF2": -0.37, "HSE06": -0.44}], "agreement": {"margin": 0.03, "all methods": {"on_each_member's_sign": {"agree": 3, "disagree": 0}, "on_each_pair's_order": {"agree": 2, "disagree": 0, "too_close_to_tell": 1}}, "RPBE against r²SCAN+rVV10": {"on_each_member's_sign": {"agree": 3, "disagree": 0}, "on_each_pair's_order": {"agree": 2, "disagree": 0, "too_close_to_tell": 1}, "mean_difference": 0.03, "mean_absolute_difference_as_percent_of_the_mean_size": 18.0, "mean_absolute_difference_in_changes_between_members_as_percent_of_their_mean_size": 38.9}, "rev-vdW-DF2 against r²SCAN+rVV10": {"on_each_member's_sign": {"agree": 3, "disagree": 0}, "on_each_pair's_order": {"agree": 2, "disagree": 0, "too_close_to_tell": 1}, "mean_difference": 0.0267, "mean_absolute_difference_as_percent_of_the_mean_size": 4.7, "mean_absolute_difference_in_changes_between_members_as_percent_of_their_mean_size": 1.9}, "HSE06 against r²SCAN+rVV10": {"on_each_member's_sign": {"agree": 3, "disagree": 0}, "on_each_pair's_order": {"agree": 2, "disagree": 0, "too_close_to_tell": 1}, "mean_difference": -0.0333, "mean_absolute_difference_as_percent_of_the_mean_size": 5.8, "mean_absolute_difference_in_changes_between_members_as_percent_of_their_mean_size": 3.7}}}, {"quantity": "the rise of the vacuum level over the slab's inside, in eV", "methods_and_checks": ["r²SCAN+rVV10, on the lowest structures that a search on learned potentials and DFT's relaxations found. A mean or a change counts from the starting surface. RPBE, rev-vdW-DF2 and HSE06 are single points on the r²SCAN+rVV10 structures and lattice, and of those only rev-vdW-DF2 has dispersion. The cell keeps the untreated lattice, so a modified layer can be strained. Energies have no zero-point, thermal or spin–orbit terms, and none is a barrier. These values haven't been checked against measurements."], "members": [{"member": "F", "r²SCAN+rVV10": 0.28, "RPBE": 0.26, "rev-vdW-DF2": 0.26, "HSE06": 0.29}, {"member": "Cl", "r²SCAN+rVV10": 0.94, "RPBE": 0.9, "rev-vdW-DF2": 0.91, "HSE06": 0.96}, {"member": "Br", "r²SCAN+rVV10": 1.37, "RPBE": 1.32, "rev-vdW-DF2": 1.32, "HSE06": 1.39}], "agreement": {"margin": 0.03, "all methods": {"on_each_member's_sign": {"agree": 3, "disagree": 0}, "on_each_pair's_order": {"agree": 3, "disagree": 0}}, "RPBE against r²SCAN+rVV10": {"on_each_member's_sign": {"agree": 3, "disagree": 0}, "on_each_pair's_order": {"agree": 3, "disagree": 0}, "mean_difference": -0.0367, "mean_absolute_difference_as_percent_of_the_mean_size": 4.2, "mean_absolute_difference_in_changes_between_members_as_percent_of_their_mean_size": 2.8}, "rev-vdW-DF2 against r²SCAN+rVV10": {"on_each_member's_sign": {"agree": 3, "disagree": 0}, "on_each_pair's_order": {"agree": 3, "disagree": 0}, "mean_difference": -0.0333, "mean_absolute_difference_as_percent_of_the_mean_size": 3.9, "mean_absolute_difference_in_changes_between_members_as_percent_of_their_mean_size": 2.8}, "HSE06 against r²SCAN+rVV10": {"on_each_member's_sign": {"agree": 3, "disagree": 0}, "on_each_pair's_order": {"agree": 3, "disagree": 0}, "mean_difference": 0.0167, "mean_absolute_difference_as_percent_of_the_mean_size": 1.9, "mean_absolute_difference_in_changes_between_members_as_percent_of_their_mean_size": 0.9}}}]}